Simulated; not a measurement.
{"title": "Ordered monolayers of R–SH (R = dodecyl) on bare NiAl(110)", "method": "Plane-wave PAW DFT in VASP 6.6.1, at 0 K with no vibrations. rev-vdW-DF2 relaxed the structures, and r²SCAN+rVV10, optB88-vdW and BEEF-vdW are single points on those. The three vdW-DFs use VASP's recommended PAW datasets at 500 eV, and r²SCAN+rVV10 harder ones at 600 eV. The single points have real-space projectors, a dipole correction and on a metal a finer mesh of k-points than the relaxations. Smearing is Gaussian, of 0.15 eV on a metal and otherwise 0.03, and energies are extrapolated to none. At each density, rigid molecules with extended chains were packed from random starts, the learned potential PET-MAD-S with D3 relaxed and varied the best of those, and DFT relaxed the lowest few. The free molecule is the lowest of up to four conformers, with its chain extended.", "known_errors": "This kind of calculation missed our marks against measured monolayers, each of which was compared at its measured density, or else at the one with the lowest energy per molecule. For 33 layers the change of work function was off by 0.5 to 0.6 eV (69 to 87%, by the functional), mostly too negative, which is about as poor as guessing one value. Only 8 of those were measured from a clean face, and there rev-vdW-DF2 was off by 0.4 eV (56%). The tilts of 22 were off by 23° (109%), mostly too large. The thicknesses of 13 were off by 18%, and the densities of 18 by 19%, both mostly too small. The energies are unchecked. A second, harder search of 55 random layers found a packing over 0.1 eV lower for 3 of them, by up to 0.3 eV (16%). It moved their changes of work function, which depend strongly on the packing, by about 0.14 eV (12%) on average, and by up to 1.6 eV. Finer k-points moved 16 layers' energies by at most 0.02 eV (0.3% on average). The layer is a perfect crystal with at most three molecules in its cell, on a flat face. So small a cell can space the heads unevenly, which overstates a layer's crowding. A real layer has disordered chains, domains and pinholes, and may rebuild the face, as thiolates do on Cu, Ag and Au by binding adatoms. The search started from the stated form of the head, with acidic protons free to move, so another form may be lower. No barrier to forming the layer, or to its falling apart, was calculated. The energies leave out the entropy that a gas loses on binding, and any solvent, so they don't by themselves say which density forms. ", "face": {"name": "bare NiAl(110)", "made": "The slab was cut from the bulk crystal, with 4 atomic layers. The lowest 2 are held at the bulk's places. It keeps the lattice constants of r²SCAN+rVV10, and was relaxed again in each layer's own cell."}, "molecule": {"formula": "C₁₂H₂₆S", "smiles": "SCCCCCCCCCCCC", "R": "dodecyl"}, "equation": "R–SH → RS* + ½ H₂", "notation": "* marks what is on the face, and a negative energy is downhill from the clean face and the gas. A tilt is from the face's normal, and the thickness runs from the clean face's highest atom to each molecule's highest, both other than H, and is averaged over the cell's molecules. The change of work function is that of the vacuum level over the face, against that under the slab.", "layers": [{"molecules_per_nm²": 4.33, "area_per_molecule_Å²": 23.1, "molecules_in_the_cell": 1, "k_points": "9×9", "energy_of_the_equation_per_molecule_eV": {"rev-vdW-DF2": -2.07, "r²SCAN+rVV10": -2.14, "optB88-vdW": -2.46, "BEEF-vdW": -1.43}, "energy_per_area_in_rev-vdW-DF2_eV_per_nm²": -9.0, "change_of_work_function_eV": {"rev-vdW-DF2": -1.3, "r²SCAN+rVV10": -1.41, "optB88-vdW": -1.26, "BEEF-vdW": -1.21}, "work_function_of_the_clean_slab_eV": {"rev-vdW-DF2": 4.95, "r²SCAN+rVV10": 4.9, "optB88-vdW": 4.92, "BEEF-vdW": 4.93}, "tilt_of_each_tail_degrees": [44], "thickness_Å": 12.8, "gauche_bonds_within_the_cell's_tails": 0, "each_molecule's_bonds_to_the_face_Å": ["S–Ni 2.27, S–Al 2.36"], "packings_relaxed_with_the_potential": 63, "DFT's_other_packings_above_it_eV_per_molecule": [0.14, 0.18]}, {"molecules_per_nm²": 3.46, "area_per_molecule_Å²": 28.9, "molecules_in_the_cell": 2, "k_points": "4×8", "energy_of_the_equation_per_molecule_eV": {"rev-vdW-DF2": -2.13, "r²SCAN+rVV10": -2.23, "optB88-vdW": -2.5, "BEEF-vdW": -1.5}, "energy_per_area_in_rev-vdW-DF2_eV_per_nm²": -7.4, "change_of_work_function_eV": {"rev-vdW-DF2": -1.07, "r²SCAN+rVV10": -1.17, "optB88-vdW": -1.02, "BEEF-vdW": -0.99}, "work_function_of_the_clean_slab_eV": {"rev-vdW-DF2": 4.92, "r²SCAN+rVV10": 4.87, "optB88-vdW": 4.9, "BEEF-vdW": 4.91}, "tilt_of_each_tail_degrees": [56, 54], "thickness_Å": 10.7, "gauche_bonds_within_the_cell's_tails": 0, "each_molecule's_bonds_to_the_face_Å": ["S–Ni 2.26, S–Al 2.37", "S–Ni 2.29, S–Al 2.36"], "packings_relaxed_with_the_potential": 80, "DFT's_other_packings_above_it_eV_per_molecule": [0.03, 0.05]}], "between_the_densities": {"molecules_per_nm²_with_the_lowest_energy_per_molecule": {"rev-vdW-DF2": 3.46, "r²SCAN+rVV10": 3.46, "optB88-vdW": 3.46, "BEEF-vdW": 3.46}, "one_density_is_within_0.05_eV_of_the_lowest_in_every_method": true, "energy_of_each_added_molecule_eV": {"from 3.46 to 4.33 per nm²": {"rev-vdW-DF2": -1.8, "r²SCAN+rVV10": -1.8, "optB88-vdW": -2.3, "BEEF-vdW": -1.1}}, "note": "An added molecule's energy is a small difference between two layers, which magnifies their errors several times."}, "structure_of_one_layer": {"molecules_per_nm²": 4.33, "cell_Å": [[-2.857, 4.041, 0.0], [-2.857, -4.041, 0.0], [0.0, 0.0, 42.0]], "atoms_Å": ["Ni -2.86 2.02 1.00 held", "Al -4.29 0.00 1.00 held", "Ni 0.00 0.00 3.02 held", "Al -1.43 -2.02 3.02 held", "Ni -2.83 -1.98 5.05", "Al -1.40 0.06 5.04", "Ni -2.82 0.04 6.92", "Al -1.42 2.05 7.06", "Ni -2.86 -2.02 1.00 held", "Al -1.43 0.00 1.00 held", "Ni -2.86 0.00 3.02 held", "Al -1.43 2.02 3.02 held", "Ni -2.90 2.06 5.09", "Al -4.31 0.03 5.05", "Ni 0.01 0.02 7.12", "Al -1.42 -1.92 7.25", "S -1.91 -3.34 9.07", "C -3.09 -2.51 10.24", "C -4.15 -3.45 10.78", "C -4.93 -2.80 11.93", "C -6.00 -3.70 12.54", "C -6.70 -3.05 13.74", "C -7.79 -3.92 14.35", "C -8.45 -3.30 15.58", "C -9.53 -4.17 16.21", "C -10.16 -3.56 17.46", "C -11.23 -4.43 18.10", "C -11.82 -3.83 19.38", "C -12.88 -4.72 20.03", "H -3.54 -1.63 9.75", "H -2.44 -2.14 11.05", "H -3.67 -4.38 11.13", "H -4.84 -3.74 9.96", "H -4.21 -2.50 12.72", "H -5.39 -1.87 11.56", "H -6.74 -3.97 11.77", "H -5.54 -4.65 12.87", "H -5.94 -2.81 14.52", "H -7.13 -2.08 13.44", "H -7.36 -4.91 14.63", "H -8.56 -4.14 13.59", "H -8.88 -2.32 15.31", "H -7.67 -3.08 16.34", "H -10.32 -4.37 15.46", "H -9.11 -5.16 16.46", "H -10.59 -2.57 17.21", "H -9.36 -3.35 18.20", "H -10.80 -5.42 18.34", "H -12.04 -4.62 17.37", "H -12.26 -2.84 19.14", "H -11.01 -3.64 20.10", "H -12.45 -5.69 20.32", "H -13.71 -4.92 19.33", "H -13.31 -4.25 20.93"]}, "run_times": ["rev-vdW-DF2 relaxation of a molecule in VASP, with the learned potential PET-MAD-S choosing the steps, 2 runs (39 atoms): 254 to 431 s each on 32 vCPUs (AMD EPYC).", "single points of a molecule in VASP, in rev-vdW-DF2, optB88-vdW, BEEF-vdW (39 atoms): 370 s on 32 vCPUs (AMD EPYC).", "single points of a molecule in VASP, in r²SCAN+rVV10 (39 atoms): 375 s on 32 vCPUs (AMD EPYC).", "rev-vdW-DF2 relaxation of a molecule in VASP, with the learned potential PET-MAD-S choosing the steps (2 atoms): 160 s on 8 vCPUs (AMD EPYC).", "single points of a molecule in VASP, in rev-vdW-DF2, optB88-vdW, BEEF-vdW (2 atoms): 206 s on 8 vCPUs (AMD EPYC).", "single points of a molecule in VASP, in r²SCAN+rVV10 (2 atoms): 183 s on 8 vCPUs (AMD EPYC).", "search over packings with the learned potential PET-MAD-S and D3 (54 atoms): 184 s on 16 vCPUs (AMD EPYC).", "rev-vdW-DF2 relaxation in VASP, with the learned potential PET-MAD-S choosing the steps, 6 runs (54 to 116 atoms): 729 to 4,086 s each on 32 vCPUs (AMD EPYC).", "rev-vdW-DF2 relaxation in VASP, with the learned potential PET-MAD-S choosing the steps, 5 runs (16 to 40 atoms): 409 to 1,627 s each on 16 vCPUs (AMD EPYC, Intel Xeon).", "single points in VASP, in rev-vdW-DF2, optB88-vdW, BEEF-vdW, 3 runs (54 to 116 atoms): 1,519 to 3,404 s each on 32 vCPUs (AMD EPYC).", "single points in VASP, in rev-vdW-DF2, optB88-vdW, BEEF-vdW, 3 runs (16 to 40 atoms): 1,307 to 2,789 s each on 16 vCPUs (AMD EPYC).", "single points in VASP, in r²SCAN+rVV10, 4 runs (16 to 116 atoms): 2,711 to 8,218 s each on 32 vCPUs (AMD EPYC).", "single points in VASP, in rev-vdW-DF2, with spin, 2 runs (54 to 116 atoms): 698 to 1,401 s each on 32 vCPUs (AMD EPYC).", "search over packings with the learned potential PET-MAD-S and D3 (116 atoms): 709 s on 32 vCPUs (AMD EPYC)."]}